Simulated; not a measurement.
{"material": "amorphous Sb₂₅As₁₄Ge₁₂S₂₉.₉Te₁₉.₁", "family": "chalcogenide glasses", "design": {"Ge": 12, "As": 14, "Sb": 25, "Si": 0, "Ga": 0, "chalcogens": {"S": 61, "Te": 39}}, "nominal_atomic_percent": {"Sb": 25, "As": 14, "Ge": 12, "S": 29.89, "Te": 19.11}, "method": "One small cell of this glass, which a learned potential quenched from the melt. r²SCAN-D3 in the DFT code relaxed the atoms without spin, in a cell whose volume the potential had set, and HSE06 was run on the result. A gap lies between a cell's highest filled and lowest empty levels at Γ. The gap without tail states leaves about four orbitals per hundred atoms out of each band. The formation energy is from the elements' crystals, with no correction. The quench is many orders of magnitude faster than any real melt's, and the glass has no hydrogen or pores, so a deposited film may be denser or lighter. This composition may crystallise or unmix when it is really melted. In tests r²SCAN-D3 lowered the potential's resting cells by 20 to 75 meV/atom, so the potential's structures are approximate.", "check_against_measurements": "None of these values has been checked against measurements.", "atoms_in_the_cell": {"As": 11, "Ge": 10, "S": 24, "Sb": 21, "Te": 15}, "shows_crystalline_order": false, "formation_energy_ev_per_atom": -0.077, "r2scan_gap_ev": 0.897, "r2scan_gap_without_tail_states_ev": 1.404, "hse06_gap_ev": 1.248, "hse06_gap_without_tail_states_ev": 1.787, "relaxation": {"converged": true, "steps": 16, "energy_change_ev": -3.559, "largest_force_left_ev_per_angstrom": 0.052}, "structure_from_the_learned_potential": {"cubic_cell_side_angstrom": 13.417, "positions_angstrom": {"As": [[9.067, 7.213, 10.372], [13.137, 11.579, 9.243], [3.097, 8.028, 7.946], [2.34, 8.042, 5.619], [0.932, 7.792, 9.146], [3.255, 5.832, 1.639], [3.123, 0.206, 13.008], [9.141, 9.503, 11.328], [3.467, 1.928, 1.356], [1.27, 5.804, 5.587], [12.652, 6.712, 4.548]], "Ge": [[0.079, 5.833, 7.811], [5.495, 9.308, 3.159], [13.246, 4.104, 10.682], [3.168, 10.498, 7.921], [11.855, 4.505, 3.846], [6.216, 10.877, 9.562], [8.389, 10.188, 1.159], [0.849, 5.542, 1.275], [5.836, 1.473, 1.947], [3.807, 0.318, 10.415]], "S": [[10.136, 4.876, 2.48], [6.812, 13.21, 0.862], [8.701, 1.162, 8.181], [9.603, 8.154, 0.932], [5.938, 12.639, 10.969], [11.756, 9.772, 3.85], [5.901, 0.869, 4.114], [7.242, 3.182, 1.609], [5.532, 8.965, 10.47], [7.486, 2.282, 11.697], [5.264, 11.237, 7.583], [0.575, 2.147, 11.453], [5.944, 5.552, 10.678], [4.29, 2.669, 10.399], [10.792, 12.089, 6.424], [11.385, 9.544, 11.396], [3.509, 3.572, 4.328], [5.808, 8.436, 1.102], [1.179, 4.158, 8.897], [4.169, 11.119, 3.08], [2.084, 11.656, 6.317], [2.251, 9.628, 0.402], [10.576, 11.546, 0.912], [13.401, 7.284, 2.471]], "Sb": [[10.303, 9.726, 5.834], [0.68, 12.458, 13.275], [11.206, 3.108, 6.027], [11.016, 1.176, 8.999], [11.733, 9.287, 0.423], [5.038, 11.779, 13.394], [3.468, 1.121, 4.658], [6.583, 3.222, 9.657], [6.75, 7.348, 9.027], [6.43, 5.036, 3.074], [11.284, 12.094, 3.276], [2.01, 9.949, 2.823], [9.294, 3.725, 12.408], [12.371, 1.416, 13.108], [8.533, 13.085, 6.208], [3.761, 7.742, 13.253], [8.875, 6.642, 3.618], [4.405, 4.303, 6.506], [1.138, 13.406, 7.755], [7.704, 6.195, 12.421], [7.083, 3.539, 5.475]], "Te": [[7.827, 10.318, 3.871], [10.653, 3.997, 9.82], [0.064, 1.38, 5.535], [0.724, 12.613, 2.703], [4.044, 1.597, 7.411], [13.282, 6.152, 12.355], [10.539, 13.367, 11.46], [3.795, 4.024, 13.212], [4.848, 7.444, 4.939], [8.854, 5.556, 6.352], [12.855, 9.429, 7.736], [2.092, 11.009, 10.315], [8.752, 10.747, 9.052], [0.195, 3.252, 2.353], [9.528, 1.621, 4.293]]}}, "structure_relaxed_by_dft": {"cubic_cell_side_angstrom": 13.417, "positions_angstrom": {"As": [[9.392, 7.349, 10.61], [12.897, 11.553, 8.979], [2.85, 7.923, 7.981], [2.181, 8.03, 5.649], [0.597, 7.779, 9.007], [2.889, 5.664, 1.721], [3.271, 0.114, 12.937], [9.467, 9.67, 11.399], [3.405, 1.743, 1.339], [1.167, 5.808, 5.598], [12.537, 6.771, 4.703]], "Ge": [[13.158, 5.726, 7.706], [5.959, 8.965, 2.982], [0.139, 3.802, 10.643], [3.061, 10.388, 7.966], [11.722, 4.566, 4.007], [6.283, 10.948, 9.681], [8.767, 10.501, 0.814], [0.492, 5.669, 1.354], [5.824, 1.522, 1.9], [4.037, 0.443, 10.226]], "S": [[9.982, 4.886, 2.647], [6.853, 13.315, 0.757], [8.517, 1.046, 8.447], [9.796, 8.371, 0.939], [6.122, 12.761, 10.932], [11.843, 10.005, 3.955], [5.861, 0.885, 4.037], [7.132, 3.298, 1.726], [5.795, 9.144, 10.879], [7.646, 2.541, 11.915], [5.196, 11.148, 7.744], [0.453, 1.474, 10.606], [6.256, 5.727, 10.993], [4.553, 2.747, 10.321], [10.567, 12.099, 6.397], [11.703, 9.709, 11.357], [3.379, 3.571, 4.495], [5.695, 7.964, 0.911], [1.041, 4.027, 8.589], [4.597, 11.052, 2.705], [2.18, 11.588, 6.265], [2.29, 9.44, 0.266], [10.748, 11.78, 0.818], [13.219, 7.407, 2.64]], "Sb": [[9.955, 9.832, 5.47], [0.846, 12.282, 13.155], [11.281, 2.919, 6.095], [10.856, 1.274, 9.134], [12.113, 8.971, 0.333], [5.165, 11.655, 0.162], [3.428, 1.125, 4.574], [6.841, 3.488, 9.869], [7.064, 7.626, 9.32], [6.135, 4.938, 3.392], [11.09, 12.274, 3.237], [2.371, 9.864, 2.69], [9.692, 3.763, 12.49], [12.626, 1.21, 12.699], [8.363, 13.26, 6.274], [3.606, 7.397, 13.211], [8.61, 6.574, 3.804], [4.084, 4.09, 6.825], [1.093, 13.355, 7.703], [8.147, 6.249, 12.675], [6.844, 3.611, 5.892]], "Te": [[8.316, 11.306, 3.613], [10.632, 4.086, 9.821], [13.378, 1.08, 5.353], [0.917, 12.307, 2.535], [4.286, 1.277, 7.268], [12.78, 6.44, 12.566], [10.322, 0.024, 11.582], [3.429, 3.914, 13.256], [4.756, 7.665, 5.044], [8.797, 5.631, 6.47], [12.784, 9.437, 7.423], [1.778, 11.077, 10.172], [8.737, 10.451, 8.917], [13.333, 3.363, 2.394], [9.335, 1.743, 4.425]]}}, "run_times": ["a learned potential's quench at 0.5 K/ps in LAMMPS, 4 melts to a run, 4 runs (399 to 401 atoms): 7,356 to 7,564 s each on 4 vCPUs (AMD EPYC).", "a learned potential's quench of 6 small cells in LAMMPS (77 atoms): 243 s on 4 vCPUs (AMD EPYC).", "r²SCAN-D3 relaxation, 6 runs (77 to 81 atoms): 142 to 279 s each on 16 vCPUs (AMD EPYC, Intel Xeon).", "r²SCAN-D3 single point, 6 runs (77 to 81 atoms): 8 to 13 s each on 16 vCPUs (AMD EPYC, Intel Xeon).", "HSE06 single point, 6 runs (77 to 81 atoms): 26 to 48 s each on 16 vCPUs (AMD EPYC, Intel Xeon)."]}